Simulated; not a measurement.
{"material": "I4₁/amd Sn(101) on P-3m1 Sm₂O₂S(0001)", "family": "metals on semiconductors and insulators", "design": {"substrate": "Sm2O2S", "film": "Sn", "fit": 1}, "method": "One abrupt interface between two stoichiometric slabs in vacuum, at 0 K, with the film strained to the substrate. Indices are on the axes of each space group's standard setting. Each crystal was relaxed beforehand in r²SCAN+rVV10 in VASP. The learned potential PET-MAD ranked its faces and endings, and with D3 chose the arrangement, and but for magnetic metals and some other magnets set the film's thinning and inner displacements and each slab's far face, which DFT holds as they are. r²SCAN+rVV10 in our DFT code (PAW, 480 eV, dipole correction) relaxed up to 6 Å on each side of the interface, and the same atoms of each slab alone, for up to three pairs of endings. The values are those of the pair with the highest work of separation less the cost of its two cuts, which is the potential's less what the bare slabs gain in DFT. Band edges are those of the unstrained bulk crystals in HSE06, plus any spin–orbit shift from r²SCAN in VASP, lined up by the atoms' potentials in each slab's middle, and followed to the interface along any field there.", "check_against_measurements": {"summary": "The barriers were compared with published measurements on 249 pairs, whatever face was measured and with a pair's two barriers related by its measured gap, and were 0.45 eV off for electrons and 0.53 for holes (root mean square), with the largest misses on wide gaps. Their differences between two substrates under one metal beat predicting none, though for electrons only narrowly without the gaps of over 5 eV, but those between two metals on one substrate didn't: they were 0.44 eV off against 0.38, though 70% of those measured at 0.2 eV or more had the right sign. The works were compared with those of 62 pairs, mostly from liquid drops on ceramics or glass and then raised by 28% (the median by which the solid metals' calculated surface energies exceed their liquids' measured surface tensions), and were 0.76 J/m² too high on average, most of all on nitrides, SiC and diamond, and their differences were worse than predicting none (1.04 against 0.54 J/m²). The dipole is unchecked. Where two metals' barriers were calculated to differ by 0.65 eV or more, the measured difference was typically a third of that, so a ranking of metals is the calculation's, and may not hold in real contacts. The 25 electron barriers that were calculated at 0.6 eV or less, with 1.5 eV or more for holes, were 0.5 eV too low on average. About a fifth of the library was added after this comparison: most of its magnets, ordered alloys and semimetals, every crystal of over 24 atoms, and those with Pr, Nd or a noble gas. Eleven electron barriers with those metals, seven of them Cr's, were then 0.77 eV off, or 0.43 without Cr on BN, which was 2.2 eV too low. Three more were stopped unfinished.", "properties": {"electron barrier": {"bar": "missed, with an error in a change of substrate of 0.63 eV, against a bar of 0.40 and 1.31 for predicting no change", "least_change_taken_as_resolved": "0.65 eV"}, "hole barrier": {"bar": "missed, with an error in a change of substrate of 0.80 eV, against a bar of 0.40 and 1.71 for predicting no change", "least_change_taken_as_resolved": "0.8 eV"}}, "failed": {"a barrier's change between two metals on one substrate": "an error of 0.44 eV, against a bar of 0.40 and 0.38 for predicting no change", "work of separation": "an error in a change of 1.04 J/m², against a bar of 0.45 and 0.54 for predicting no change"}}, "known_limit": "Against measurements of liquid metals on crystals with a gap, this method's works of separation did worse than predicting no change. They are those of ideal, clean faces, and can be many times the measured ones, above all on diamond, SiC and nitrides. Where our DFT code holds a lanthanide's 4f shell in the core, it uses pslibrary's PAW files with an added f projector. That projector was set by agreement with VASP, so a repeat in VASP isn't wholly independent.", "warnings": ["The 4f electrons of Sm are held in the core, as for a trivalent atom, by pslibrary's PAW files with an added f projector that was set by agreement with VASP.", "Nothing tests how far the two crystals would react in time, or whether this interface could be grown. Other faces, endings or oxygen contents can give very different values."], "caution": "Some of these results are doubtful; see the notes after them.", "substrate": {"formula": "Sm2O2S", "space_group": "P-3m1", "lattice_lengths_A": [3.892, 3.892, 6.72], "face": "(0001)", "cells_in_the_ending": 1, "outer_planes_before_relaxing": "O, Sm at 0.6 Å, S at 2.5 Å", "on_the_relaxed_bare_face": "each element's outermost atom lies at a depth of 0.0 Å for O, 0.6 Å for Sm and 2.5 Å for S", "hse06_gap_eV": 3.93, "r2scan_rvv10_gap_without_spin_orbit_coupling_eV": 3.23, "spin_orbit_coupling_included": true, "bare_ionisation_energy_eV": 5.91, "bare_electron_affinity_eV": 1.98}, "film": {"formula": "Sn", "space_group": "I4_1/amd", "lattice_lengths_A": [5.836, 5.836, 3.185], "face": "(101)", "cells_in_the_ending": 1, "outer_planes_before_relaxing": "Sn, Sn at 0.7 Å, Sn at 2.8 Å", "note": "The lattice lengths are the unstrained crystal's, and the bare levels the strained film's.", "bare_work_function_eV": 4.08}, "fit": "4 cells of Sn(101) on 6 of Sm₂O₂S(0001), with [10-1] along [1-100], in 78.7 Å² and 130 atoms; the film is strained by +1.4% and +0.0% in the plane and −0.5% along its normal", "values": {"electron_barrier_eV": 1.12, "hole_barrier_eV": 2.81, "work_of_separation_J_per_m2": 0.57, "shortest_distance_across_A": 2.29, "interface_dipole_eV": 0.99}, "standard_errors": {}, "definitions": {"electron_barrier_eV": "The substrate's conduction edge less the Fermi level.", "hole_barrier_eV": "The Fermi level less the substrate's valence edge.", "work_of_separation_J_per_m2": "The energy to part the interface into two relaxed slabs, with the film still strained.", "shortest_distance_across_A": "The shortest distance between an atom of the substrate and one of the film.", "interface_dipole_eV": "How far joining raises the film's levels against the substrate's, from where a common vacuum level puts them."}, "search": ["the learned potential PET-MAD, with D3's dispersion, relaxed 32 placings, and has a work of separation of 0.66 J/m² for this one", "Sm₂O₂S ends, before relaxing and in one cell of its face, in O, Sm at 0.6 Å, S at 2.5 Å", "Sn ends, before relaxing and in one cell of its face, in Sn, Sn at 0.7 Å, Sn at 2.8 Å", "the potential has no spin, and was given Y in place of Sm"], "other_endings": [], "bonding": "shortest distance across 2.29 Å (Sn–O, the film's atom first); contacts within 1.17 times their covalent radii and 0.7 Å of both atoms' shortest: Sn–O 2.5 per nm² at 2.29–2.37 Å, Sn–Sm 5.1 per nm² at 3.44–3.61 Å", "structure": {"cell_A": [[0.0, 6.741, 0.0], [-11.676, 0.0, 0.0], [0.0, 0.0, 44.8]], "symbols": "O Sm S Sm O O Sm S Sm O O Sm S Sm O O Sm S Sm O O Sm S Sm O O Sm S Sm O O Sm S Sm O O Sm S Sm O O Sm S Sm O O Sm S Sm O O Sm S Sm O O Sm S Sm O O Sm S Sm O O Sm S Sm O O Sm S Sm O O Sm S Sm O O Sm S Sm O O Sm S Sm O Sn Sn Sn Sn Sn Sn Sn Sn Sn Sn Sn Sn Sn Sn Sn Sn Sn Sn Sn Sn Sn Sn Sn Sn Sn Sn Sn Sn Sn Sn Sn Sn Sn Sn Sn Sn Sn Sn Sn Sn", "substrate_atoms": 90, "positions_from_the_learned_potential_A": [[-7.78, 2.25, 6.53], [-5.84, 1.12, 7.08], [-7.79, 0.0, 8.93], [-7.79, 2.25, 10.78], [-5.84, 1.12, 11.31], [-7.78, 2.25, 13.05], [-5.84, 1.12, 13.65], [-7.78, -0.0, 15.54], [-7.78, 2.25, 17.43], [-5.84, 1.12, 18.03], [-7.78, 2.25, 19.77], [-5.84, 1.13, 20.28], [-7.79, 6.74, 22.21], [-7.78, 2.2, 24.03], [-5.78, 1.12, 24.54], [-9.73, 5.62, 6.53], [-7.79, 4.49, 7.08], [-9.73, 3.37, 8.93], [-9.73, 5.62, 10.78], [-7.78, 4.49, 11.31], [-9.73, 5.62, 13.05], [-7.78, 4.49, 13.65], [-9.73, 3.37, 15.54], [-9.73, 5.62, 17.43], [-7.78, 4.49, 18.03], [-9.73, 5.62, 19.77], [-7.78, 4.49, 20.28], [-9.69, 3.36, 22.16], [-9.81, 5.6, 23.97], [-7.79, 4.46, 24.57], [-3.89, 2.25, 6.53], [-1.95, 1.12, 7.08], [-3.89, 0.0, 8.93], [-3.9, 2.25, 10.78], [-1.95, 1.12, 11.31], [-3.89, 2.25, 13.05], [-1.95, 1.12, 13.65], [-3.89, -0.0, 15.54], [-3.89, 2.25, 17.43], [-1.95, 1.12, 18.03], [-3.89, 2.25, 19.77], [-1.95, 1.12, 20.27], [-3.89, 0.02, 22.15], [-3.88, 2.32, 23.9], [-1.95, 1.16, 24.56], [-5.84, 5.62, 6.53], [-3.89, 4.49, 7.08], [-5.84, 3.37, 8.93], [-5.84, 5.62, 10.78], [-3.89, 4.49, 11.31], [-5.84, 5.62, 13.05], [-3.89, 4.49, 13.65], [-5.84, 3.37, 15.54], [-5.84, 5.62, 17.43], [-3.89, 4.49, 18.03], [-5.84, 5.62, 19.77], [-3.89, 4.5, 20.27], [-5.89, 3.36, 22.17], [-5.76, 5.6, 23.97], [-3.89, 4.49, 24.38], [-0.0, 2.25, 6.53], [-9.73, 1.12, 7.08], [-0.0, 0.0, 8.93], [-0.0, 2.25, 10.78], [-9.73, 1.12, 11.31], [-0.0, 2.25, 13.05], [-9.73, 1.12, 13.65], [0.0, 0.0, 15.54], [-0.0, 2.25, 17.43], [-9.73, 1.12, 18.03], [-0.0, 2.25, 19.77], [-9.73, 1.13, 20.28], [-0.01, 0.02, 22.15], [-0.01, 2.32, 23.89], [-9.78, 1.11, 24.54], [-1.95, 5.62, 6.53], [-0.0, 4.49, 7.08], [-1.95, 3.37, 8.93], [-1.95, 5.62, 10.78], [-0.0, 4.49, 11.31], [-1.95, 5.62, 13.05], [-0.0, 4.49, 13.65], [-1.95, 3.37, 15.54], [-1.95, 5.62, 17.43], [-0.0, 4.49, 18.03], [-1.95, 5.62, 19.77], [-11.67, 4.5, 20.27], [-1.95, 3.37, 22.11], [-1.95, 5.59, 23.96], [-0.0, 4.49, 24.38], [-10.69, 4.79, 38.27], [-10.69, 0.95, 37.78], [-10.7, 3.18, 35.67], [-10.7, 6.17, 35.1], [-10.7, 1.64, 32.93], [-10.69, 4.6, 32.23], [-10.7, 6.67, 30.03], [-10.71, 2.93, 29.61], [-10.71, 5.1, 27.38], [-10.5, 1.21, 26.76], [-4.85, 4.79, 38.27], [-4.85, 0.95, 37.78], [-4.86, 3.18, 35.67], [-4.86, 6.17, 35.1], [-4.86, 1.64, 32.93], [-4.86, 4.6, 32.23], [-4.86, 6.67, 30.03], [-4.85, 2.93, 29.61], [-4.87, 5.1, 27.38], [-5.07, 1.22, 26.77], [-1.93, 1.42, 38.27], [-1.93, 4.33, 37.78], [-1.94, 6.55, 35.67], [-1.94, 2.8, 35.1], [-1.94, 5.01, 32.93], [-1.94, 1.23, 32.23], [-1.94, 3.5, 30.06], [-1.94, 6.53, 29.49], [-1.95, 1.51, 26.81], [-1.95, 4.5, 27.12], [-7.77, 1.42, 38.27], [-7.77, 4.33, 37.78], [-7.78, 6.55, 35.67], [-7.78, 2.8, 35.1], [-7.78, 5.01, 32.93], [-7.78, 1.23, 32.23], [-7.78, 3.33, 30.13], [-7.78, 6.3, 29.63], [-7.79, 1.8, 27.57], [-7.79, 4.62, 26.81]], "relaxed_positions_A": [[-7.78, 2.25, 6.53], [-5.84, 1.12, 7.08], [-7.79, 0.0, 8.93], [-7.79, 2.25, 10.78], [-5.84, 1.12, 11.31], [-7.78, 2.25, 13.05], [-5.84, 1.12, 13.65], [-7.78, 0.0, 15.54], [-7.78, 2.25, 17.43], [-5.84, 1.12, 18.03], [-7.78, 2.25, 19.77], [-5.84, 1.12, 20.37], [-7.78, 6.74, 22.28], [-7.78, 2.21, 24.19], [-5.81, 1.13, 24.69], [-9.73, 5.62, 6.53], [-7.79, 4.49, 7.08], [-9.73, 3.37, 8.93], [-9.73, 5.62, 10.78], [-7.78, 4.49, 11.31], [-9.73, 5.62, 13.05], [-7.78, 4.49, 13.65], [-9.73, 3.37, 15.54], [-9.73, 5.62, 17.43], [-7.78, 4.49, 18.03], [-9.73, 5.62, 19.77], [-7.78, 4.49, 20.37], [-9.7, 3.37, 22.26], [-9.77, 5.62, 24.15], [-7.78, 4.49, 24.79], [-3.89, 2.25, 6.53], [-1.95, 1.12, 7.08], [-3.89, 0.0, 8.93], [-3.9, 2.25, 10.78], [-1.95, 1.12, 11.31], [-3.89, 2.25, 13.05], [-1.95, 1.12, 13.65], [-3.89, 0.0, 15.54], [-3.89, 2.25, 17.43], [-1.95, 1.12, 18.03], [-3.89, 2.25, 19.77], [-1.95, 1.12, 20.36], [-3.88, 0.01, 22.25], [-3.89, 2.27, 24.1], [-1.95, 1.12, 24.78], [-5.84, 5.62, 6.53], [-3.89, 4.49, 7.08], [-5.84, 3.37, 8.93], [-5.84, 5.62, 10.78], [-3.89, 4.49, 11.31], [-5.84, 5.62, 13.05], [-3.89, 4.49, 13.65], [-5.84, 3.37, 15.54], [-5.84, 5.62, 17.43], [-3.89, 4.49, 18.03], [-5.84, 5.62, 19.77], [-3.89, 4.49, 20.37], [-5.87, 3.37, 22.26], [-5.79, 5.62, 24.15], [-3.9, 4.48, 24.58], [-0.0, 2.25, 6.53], [-9.73, 1.12, 7.08], [-0.0, 0.0, 8.93], [-0.0, 2.25, 10.78], [-9.73, 1.12, 11.31], [0.0, 2.25, 13.05], [-9.73, 1.12, 13.65], [0.0, 0.0, 15.54], [0.0, 2.25, 17.43], [-9.73, 1.12, 18.03], [0.0, 2.25, 19.77], [-9.73, 1.12, 20.37], [-0.01, 0.01, 22.25], [0.0, 2.27, 24.1], [-9.76, 1.13, 24.69], [-1.95, 5.62, 6.53], [-0.0, 4.49, 7.08], [-1.95, 3.37, 8.93], [-1.95, 5.62, 10.78], [0.0, 4.49, 11.31], [-1.95, 5.62, 13.05], [0.0, 4.49, 13.65], [-1.95, 3.37, 15.54], [-1.95, 5.62, 17.43], [0.0, 4.49, 18.03], [-1.95, 5.62, 19.77], [-11.67, 4.49, 20.37], [-1.95, 3.36, 22.23], [-1.95, 5.59, 24.16], [0.01, 4.48, 24.58], [-10.7, 4.77, 38.48], [-10.69, 0.94, 37.98], [-10.7, 3.17, 35.87], [-10.7, 6.16, 35.3], [-10.7, 1.63, 33.14], [-10.7, 4.59, 32.44], [-10.69, 6.66, 30.23], [-10.71, 2.96, 29.81], [-10.71, 5.04, 27.59], [-10.58, 1.2, 27.18], [-4.86, 4.77, 38.48], [-4.86, 0.94, 37.98], [-4.86, 3.17, 35.87], [-4.86, 6.16, 35.3], [-4.86, 1.63, 33.14], [-4.86, 4.59, 32.44], [-4.87, 6.66, 30.23], [-4.86, 2.96, 29.81], [-4.85, 5.04, 27.59], [-4.98, 1.2, 27.19], [-1.94, 1.4, 38.48], [-1.94, 4.31, 37.98], [-1.95, 6.54, 35.87], [-1.94, 2.79, 35.3], [-1.95, 5.0, 33.14], [-1.94, 1.22, 32.44], [-1.94, 3.43, 30.28], [-1.94, 6.57, 29.71], [-1.94, 1.54, 27.11], [-1.94, 4.5, 27.42], [-7.78, 1.4, 38.48], [-7.77, 4.31, 37.98], [-7.78, 6.54, 35.87], [-7.78, 2.79, 35.3], [-7.78, 5.0, 33.14], [-7.78, 1.22, 32.44], [-7.78, 3.31, 30.3], [-7.78, 6.27, 29.85], [-7.78, 1.7, 27.75], [-7.78, 4.57, 27.08]], "largest_force_eV_per_A": 0.054}, "notes_on_the_results": {"warnings": ["The slab of Sm₂O₂S carries a field, by which its levels are put 0.14 eV lower at the interface than in its middle. The values are less sure for that."]}, "run_times": ["structure search with the learned potential PET-MAD and D3 (130 atoms): 139 s on 16 vCPUs (AMD EPYC).", "r²SCAN+rVV10 potentials and edges of a bulk crystal in our DFT code (5 atoms): 7 s on 16 vCPUs (AMD EPYC).", "HSE06 band edges of a bulk crystal in our DFT code (5 atoms): 22 s on 16 vCPUs (AMD EPYC).", "r²SCAN+rVV10 relaxation of a slab in our DFT code, 3 runs (40 to 130 atoms): 98 to 813 s each on 16 vCPUs (AMD EPYC, Intel Xeon).", "r²SCAN+rVV10 single point of a slab in our DFT code (130 atoms): 251 s on 60 vCPUs (AMD EPYC).", "r²SCAN+rVV10 single point of a slab in our DFT code, 2 runs (40 to 90 atoms): 55 to 161 s each on 16 vCPUs (AMD EPYC)."]}